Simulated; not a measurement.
{"reaction": "MoCp2 + SiH4 → MoH(SiH3)Cp2", "what": "Oxidative addition in the gas: the metal inserts into the Si–H bond of SiH4.", "abbreviations": {"Cp": "cyclopentadienyl, C5H5"}, "about": "One reaction of two uncharged molecules in the gas. The first is a precursor for atomic layer or chemical vapour deposition, a fragment of one or the product of its earlier exchanges, and the other a co-reactant, etchant, by-product or radical that it may meet. Such reactions run where doses overlap, and are only analogues of those on a surface. The reaction was listed by rule, so the same pair may react faster in another way, and its molecules may never have been made. Each is taken as a monomer, though some, such as BH3 and many of Al's, dimerise. Formulas show which atoms are joined, and no multiple bonds.", "method": {"program": "PySCF 2.15.1, in Gaussian basis sets with density fitting. Elements beyond Kr have scalar-relativistic core potentials, and lighter ones no relativity.", "search": "The learned potential OrbMol-v2 searched each molecule's shapes, conformers and spins. It sought the path from random guesses with the bonds half made, and by drawing the free molecules together, and followed each saddle down on both sides. Isomers of one complex are taken to interconvert freely.", "structures": "The lowest few forms of each molecule and the lowest path's saddles were relaxed in ωB97X-D3(BJ), in def2-TZVP with def2-SVP on C and H. So were that path's intermediates, and the reactants' complex and the deepest one where the potential binds them by over 34 kJ/mol, in one whole spin. That functional also gave the harmonic vibrations (by finite differences), the dipoles, the Mayer bond orders and the Hirshfeld charges, whose free atoms are spherical, spin-restricted Hartree–Fock ones.", "energies": "Single points on those structures in def2-TZVPD, with no counterpoise correction. ωB97M-V is the main method, and each molecule has the spin that is lowest in it. Open shells are unrestricted, and so is a singlet saddle, pair's complex or molecule with a partly filled d shell, where ωB97X-D3(BJ) finds that lower. Those states were tested for stability only in that functional, from which the others start. The d⁰ molecules of Cr, Ru and Os were tested too, unless a doubt says otherwise, but are taken as open shells only where all four functionals prefer that by 8 kJ/mol or more, since exact exchange favours it. Other singlet molecules are restricted and untested. r²SCAN has no exact exchange, and usually puts barriers too low. Spin–orbit coupling is left out, but for the levels of free O, OH and halogen atoms, which are from separate first-order PBE0 runs in our DFT code.", "thermal_terms": "Ideal gases at 1 bar, of rigid rotors with unscaled harmonic vibrations, each in one conformer. The entropy of modes under about 100 cm⁻¹ is damped by Grimme's formula. All the methods share these terms.", "rates": "Transition-state theory from the free reactants over each saddle, with Eckart's tunnelling. That is in series with their meeting, as hard spheres 5 Å across, and with the products' parting, by detailed balance with such a meeting (or for a single product, with its falling apart at kT/h). They're forward rates, in the limit of high pressure, with any complex in a steady state. An error of 10 kJ/mol changes one eightfold at 300 °C. The shared entropies' error can be tenfold too, and isn't in the spread."}, "known_errors": ["Against measurements on small molecules, ωB97M-V missed three of our five marks. Its reaction enthalpies are off by 7 kJ/mol on average (8%) in 27 cases with no transition metal, which passed, and by 20 (24%) in 14 with one, which missed. Its 16 rates of abstraction are off threefold on average, which passed. Its 12 other rates are off twentyfold, and their changes between like cases by 106%, which missed. The worst are its only two of transition metals: Ti(NMe2)4 with NH3 is ten million times too slow, for no known reason, and Fe(CO)4 with H2, which changes spin, 20,000 times too fast. Its 20 activation energies are off by 7 kJ/mol (42%), which missed. In that order CCSD(T), which lacks that Ti case, is off by 6%, 16%, elevenfold, eightfold and 21%. Four more cases have no calculated rate. Nearly all the rates are of silanes and germanes, and none is of Mo, W, Ru, Rh or Ir, nor of an exchange between centres, a silylation, an addition to an oxo or a transfer of O.", "In 47 random cases with a rate, most of them small, a separate search from other random starts gave one over ten times higher in 1 (2%), by 300,000 times, and over ten times lower in 2.", "DFT refines only the potential's lowest saddle for a stage, unless that fails. "], "molecules": {"MoCp2": {"spin": "triplet", "other_spins_over_it_kJ_mol": {"singlet, as one determinant that mixes spins (⟨S²⟩ is 0.99 in ωB97M-V), so the pure spin's gap can be twice this": {"ωB97M-V": 22.6, "PW6B95-D3(BJ)": 20.4, "PBE0-D3(BJ)": 22.7, "r²SCAN-D4": 25.3}}, "charges_e": ["Mo +0.36"], "dipole_D": 0.05, "symmetry_number": 10}, "SiH4": {"spin": "singlet", "reacting_bonds": ["Si–H 1.48 Å, order 0.96"], "charges_e": ["Si +0.29"], "dipole_D": 0.0, "symmetry_number": 12}, "MoH(SiH3)Cp2": {"spin": "singlet", "reacting_bonds": ["Mo–Si 2.49 Å, order 0.89", "Mo–H 1.68 Å, order 0.76"], "charges_e": ["Mo +0.32"], "dipole_D": 3.59, "symmetry_number": 1}}, "the_parted_bond_in_the_product": "Si–H 2.35 Å, order 0.07", "reaction_enthalpy_at_298_K_kJ_mol": {"ωB97M-V": -132.5, "PW6B95-D3(BJ)": -146.1, "PBE0-D3(BJ)": -146.0, "r²SCAN-D4": -142.5, "range": "13.6 kJ/mol, 10% of their mean size", "signs": "agree"}, "of_which_zero_point_kJ_mol": 17.1, "reaction_entropy_at_298_K_J_mol_K": -169.5, "ωB97M-V_reaction_free_energy_at_1_bar_kJ_mol": {"100 °C": -69.7, "200 °C": -53.4, "300 °C": -37.5, "400 °C": -21.7}, "paths": [{"whole_spin": "singlet", "tries": 76, "path": "The lowest found. A lower one may exist.", "stages": [{"saddle_between": "the reactants' complex and the product, by descents in DFT", "imaginary_mode_cm-1": "196i", "enthalpy_over_the_free_reactants_at_298_K_kJ_mol": {"ωB97M-V": 35.3, "PW6B95-D3(BJ)": 24.8, "PBE0-D3(BJ)": 27.7, "r²SCAN-D4": 29.9, "range": "10.5 kJ/mol, 36% of their mean size", "signs": "agree"}, "of_which_zero_point_kJ_mol": 4.8, "entropy_at_298_K_J_mol_K": -136.1, "parting": ["Si–H 1.49 Å, order 0.86"], "forming": ["Mo–Si 3.50 Å, order 0.12", "Mo–H 2.50 Å, order 0.09"], "charge_on_the_first_reactants_atoms_e": 0.03, "spin_on_them": 0.04, "structure_Å": "Mo 0.00 0.00 0.00; C 0.24 1.87 -1.32; H 0.42 1.83 -2.39; C -1.03 1.87 -0.67; H -2.00 1.89 -1.17; C -0.79 1.93 0.75; H -1.56 1.98 1.52; C 0.63 1.98 0.97; H 1.13 2.06 1.93; C 1.25 1.94 -0.31; H 2.33 1.97 -0.49; C -1.63 -1.54 -0.06; H -2.58 -1.40 -0.58; C -1.34 -1.20 1.30; H -2.03 -0.73 2.00; C 0.00 -1.62 1.61; H 0.50 -1.54 2.57; C 0.53 -2.23 0.44; H 1.53 -2.66 0.34; C -0.46 -2.17 -0.59; H -0.35 -2.56 -1.61; Si 3.21 -0.76 -1.16; H 3.37 -0.53 0.30; H 4.06 0.22 -1.90; H 1.80 -0.60 -1.62; H 3.66 -2.14 -1.49"}]}, {"whole_spin": "triplet", "tries": 244, "path": "The lowest found. A lower one may exist.", "stages": [{"saddle_between": "the reactants' complex and an intermediate with both the old and the new bonds, by descents in DFT", "imaginary_mode_cm-1": "194i", "enthalpy_over_the_free_reactants_at_298_K_kJ_mol": {"ωB97M-V": 46.1, "PW6B95-D3(BJ)": 31.4, "PBE0-D3(BJ)": 29.5, "r²SCAN-D4": 28.2, "range": "17.9 kJ/mol, 53% of their mean size", "signs": "agree"}, "of_which_zero_point_kJ_mol": 7.8, "entropy_at_298_K_J_mol_K": -145.0, "parting": ["Si–H 1.61 Å, order 0.61"], "forming": ["Mo–Si 2.69 Å, order 0.49", "Mo–H 1.98 Å, order 0.32"], "charge_on_the_first_reactants_atoms_e": 0.22, "spin_on_them": 1.84, "structure_Å": "Mo 0.00 0.00 0.00; C 0.52 1.85 -1.28; H 0.35 1.98 -2.35; C -0.33 2.31 -0.23; H -1.31 2.77 -0.35; C 0.31 2.06 1.01; H -0.09 2.27 2.00; C 1.58 1.45 0.74; H 2.32 1.16 1.49; C 1.70 1.31 -0.67; H 2.56 0.91 -1.20; C -1.39 -2.09 0.29; H -2.45 -2.16 0.03; C -0.86 -1.65 1.52; H -1.44 -1.37 2.40; C 0.56 -1.68 1.44; H 1.26 -1.46 2.25; C 0.91 -2.08 0.11; H 1.92 -2.24 -0.26; C -0.31 -2.31 -0.60; H -0.38 -2.68 -1.63; Si -1.48 -0.08 -2.24; H -2.49 -1.16 -2.49; H -1.83 0.23 -0.71; H -1.99 1.18 -2.86; H -0.33 -0.47 -3.12"}], "lowest_complexes_found": [{"what": "the reactants' complex", "enthalpy_over_the_free_reactants_at_298_K_kJ_mol": {"ωB97M-V": -9.3, "PW6B95-D3(BJ)": -12.4, "PBE0-D3(BJ)": -10.9, "r²SCAN-D4": -8.8, "range": "3.6 kJ/mol, 35% of their mean size", "signs": "agree"}, "entropy_at_298_K_J_mol_K": -93.2, "parting": ["Si–H 1.48 Å, order 0.95"], "forming": ["Mo–Si 4.25 Å, order 0.03", "Mo–H 3.88 Å, order 0.00"], "charge_on_the_first_reactants_atoms_e": 0.02, "spin_on_them": 1.99}]}], "rates": {"whole_spin": "singlet", "°C": [100, 200, 300, 400], "log10_rate_constant_cm3_per_molecule_and_s": {"ωB97M-V": [-18.5, -17.2, -16.4, -15.8], "PW6B95-D3(BJ)": [-17.0, -16.1, -15.4, -15.0], "PBE0-D3(BJ)": [-17.4, -16.4, -15.7, -15.2], "r²SCAN-D4": [-17.7, -16.6, -15.9, -15.4], "range": [1.5, 1.1, 1.0, 0.8]}, "ωB97M-V_log10_chance_per_collision": [-9.1, -7.9, -7.1, -6.5], "ωB97M-V_limited_at_300_°C_by": "a saddle", "ωB97M-V_tunnelling_factor_at_the_highest_saddle": [1.0, 1.0, 1.0, 1.0]}, "doubts": ["A single product has to lose its energy in collisions, so at a reactor's low pressure the rate can be far lower, or the product may fall apart in another way.", "Some of these results are doubtful; see the notes after them."], "notes_on_the_results": {"doubts": ["The singlet saddle mixes spins (⟨S²⟩ is 0.88 in ωB97M-V, for 0), so one determinant describes it poorly, and nothing was projected out.", "On the potential the triplet saddle's descent towards the products stops in a strained form, about 25 kJ/mol over them. The way between the two wasn't sought, so the barrier may be higher.", "In DFT the triplet path stops at an intermediate, and the rest of the way wasn't followed, so a higher saddle may have been missed.", "The rate is the singlet path's, which the reactants in their lowest spins can reach only by a change of spin. That crossing wasn't calculated, and can make it far slower.", "The triplet path, which the reactants enter with no crossing, gives a log10 rate constant of -17.7 at 300 °C in ωB97M-V, which is what would remain if they never crossed on the way in."]}, "run_times": ["search over shapes, conformers and spins, with the learned potential OrbMol-v2, 2 runs (5 to 21 atoms): 13 to 271 s each on 4 vCPUs (AMD EPYC, Intel Xeon).", "ωB97X-D3(BJ) relaxations and vibrations, and single points in four functionals, in PySCF, 2 runs (21 to 26 atoms): 2,820 to 5,452 s each on 8 vCPUs (AMD EPYC).", "ωB97X-D3(BJ) relaxations and vibrations, and single points in four functionals, in PySCF (5 atoms): 24 s on 4 vCPUs (AMD EPYC).", "search over shapes, conformers and spins, with the learned potential OrbMol-v2 (26 atoms): 207 s on 16 vCPUs (AMD EPYC).", "search for a reaction's path, with the learned potential OrbMol-v2, 3 runs (26 atoms): 801 to 1,972 s each on 16 vCPUs (AMD EPYC, Intel Xeon).", "ωB97X-D3(BJ) single points along a path, and a saddle search from its top, in PySCF (26 atoms): 14,508 s on 8 vCPUs (Intel Xeon).", "ωB97X-D3(BJ) saddle search and vibrations, and single points in four functionals, in PySCF (26 atoms): 12,555 s on 8 vCPUs (AMD EPYC).", "ωB97X-D3(BJ) relaxation of a complex, its vibrations, and single points in four functionals, in PySCF (26 atoms): 9,842 s on 8 vCPUs (AMD EPYC)."]}